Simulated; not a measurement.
{"series": "Mo clusters on monolayer 1T-PtSe₂", "what_changes": "the number of atoms", "about": "These values are gathered from the members' own records, and the series may have further members that aren't given here. A pair of members is compared in the methods that have both. The methods disagree on it if two put it in opposite orders, each by more than any stated margin, and it's otherwise too close to tell if one is within that margin. Signs are counted likewise. A percentage is null where the mean size is within the margin. Agreement between methods doesn't show that they're right.", "quantities": [{"quantity": "heaped less flat, for the whole cluster (positive if flat is lower), in eV", "methods_and_checks": ["Slab DFT in our DFT code, on the lowest flat and heaped clusters that a search with learned potentials and DFT found. Each semilocal method relaxed those, and any hybrid's or VASP's values are single points. A positive binding is a gain. One that breaks or much stretches a bond of the slab counts as reacted, and is used only where no other was found, or where most clusters react. A cluster is heaped if an atom sits on top of others, or stands over 1.2 Å above one and clearly further from the slab, so an upright one counts. Any other is called flat, and can be tilted, puckered or even three-dimensional. Either may be a saddle. This method missed our own marks against measurements. In r²SCAN+rVV10, dimers' binding on metals had a median error of 47% (0.09 eV; always guessing the measured median gives 34%), too strong in 6 of 14, with the right sign in 10 of 11 changes over 0.1 eV. Lone atoms' binding, nearly all on metals, had a median error of 26% (0.53 eV; always guessing the measured median gives 15%), too strong in 21 of 26, with the right sign in 48 of 62 changes over 0.1 eV. Whether the flat cluster of six is the lower gave the observed wetting in 50 of 59 pairs, and wrongly said 'wets' in 9 and 'does not wet' in 0, while guessing that metals alone are wetted gets 50. No nitride, silica or passivated face was among these. The search can miss a form's lowest cluster, and the slab, its mesh or a sheet's cell can be too small. A search of twice the effort from another seed, on 25 random pairs whose surface mostly stays intact, ended over 0.1 eV lower for 8 of 129 structures and as much higher for 1 (by at most 1.2 eV, or 11% of that one's binding against free atoms). It found 6 forms that the first hadn't, and missed 3. With a denser mesh (and a metal one layer thicker) or a wider sheet, the binding per atom of 12 clusters of four against free atoms moved by at most 0.09 eV (2%). Heaped less flat moved by at most 0.11 eV (10% of its mean size), but for one case whose new search missed the lowest heap, by 2.0 eV."], "members": [{"member": "2 atoms", "note": "A reacted structure lies 3.5 eV lower in r²SCAN+rVV10. Its own record lists doubts.", "r²SCAN+rVV10": 0.38, "PBEsol": 0.54, "rev-vdW-DF2": 0.5, "HSE06+D3(BJ)": 0.48}, {"member": "3 atoms", "note": "Its flat form's atoms differ in height by 1.6 Å, so that form isn't a level layer. A reacted structure lies 5.7 eV lower in r²SCAN+rVV10. Its own record lists doubts.", "r²SCAN+rVV10": 0.61, "PBEsol": 0.54, "rev-vdW-DF2": 0.42}, {"member": "4 atoms", "note": "Its flat form's atoms differ in height by 1.5 Å, so that form isn't a level layer. A reacted structure lies 7.1 eV lower in r²SCAN+rVV10. Its own record lists doubts.", "r²SCAN+rVV10": -0.19, "PBEsol": -0.31, "rev-vdW-DF2": 0.02, "HSE06+D3(BJ)": -0.07}, {"member": "5 atoms", "note": "Its flat form's atoms differ in height by 1.4 Å, so that form isn't a level layer. A reacted structure lies 8.3 eV lower in r²SCAN+rVV10. Its own record lists doubts.", "r²SCAN+rVV10": -1.11, "PBEsol": -1.12, "rev-vdW-DF2": -1.17}, {"member": "6 atoms", "note": "Its flat form's atoms differ in height by 1.6 Å, so that form isn't a level layer. A reacted structure lies 9.5 eV lower in r²SCAN+rVV10. Its own record lists doubts.", "r²SCAN+rVV10": -1.94, "rev-vdW-DF2": -2.12, "HSE06+D3(BJ)": -1.17}], "agreement": {"margin": 0.05, "all methods": {"on_each_member's_sign": {"agree": 4, "disagree": 0, "too_close_to_tell": 1}, "on_each_pair's_order": {"agree": 9, "disagree": 1}}, "rev-vdW-DF2 against r²SCAN+rVV10": {"on_each_member's_sign": {"agree": 4, "disagree": 0, "too_close_to_tell": 1}, "on_each_pair's_order": {"agree": 9, "disagree": 1}, "mean_difference": -0.02, "mean_absolute_difference_as_percent_of_the_mean_size": 18.0, "mean_absolute_difference_in_changes_between_members_as_percent_of_their_mean_size": 16.7}, "PBEsol against r²SCAN+rVV10": {"on_each_member's_sign": {"agree": 4, "disagree": 0}, "on_each_pair's_order": {"agree": 5, "disagree": 0, "too_close_to_tell": 1}, "mean_difference": -0.01, "mean_absolute_difference_as_percent_of_the_mean_size": 15.7, "mean_absolute_difference_in_changes_between_members_as_percent_of_their_mean_size": 15.7}, "HSE06+D3(BJ) against r²SCAN+rVV10": {"on_each_member's_sign": {"agree": 3, "disagree": 0}, "on_each_pair's_order": {"agree": 3, "disagree": 0}, "mean_difference": 0.33, "mean_absolute_difference_as_percent_of_the_mean_size": 39.4, "mean_absolute_difference_in_changes_between_members_as_percent_of_their_mean_size": 28.9}}}, {"quantity": "binding of the last atom, against a lone adatom, in eV", "methods_and_checks": ["Slab DFT in our DFT code, on the lowest flat and heaped clusters that a search with learned potentials and DFT found. Each semilocal method relaxed those, and any hybrid's or VASP's values are single points. A positive binding is a gain. One that breaks or much stretches a bond of the slab counts as reacted, and is used only where no other was found, or where most clusters react. A cluster is heaped if an atom sits on top of others, or stands over 1.2 Å above one and clearly further from the slab, so an upright one counts. Any other is called flat, and can be tilted, puckered or even three-dimensional. Either may be a saddle. This method missed our own marks against measurements. In r²SCAN+rVV10, dimers' binding on metals had a median error of 47% (0.09 eV; always guessing the measured median gives 34%), too strong in 6 of 14, with the right sign in 10 of 11 changes over 0.1 eV. Lone atoms' binding, nearly all on metals, had a median error of 26% (0.53 eV; always guessing the measured median gives 15%), too strong in 21 of 26, with the right sign in 48 of 62 changes over 0.1 eV. Whether the flat cluster of six is the lower gave the observed wetting in 50 of 59 pairs, and wrongly said 'wets' in 9 and 'does not wet' in 0, while guessing that metals alone are wetted gets 50. No nitride, silica or passivated face was among these. The search can miss a form's lowest cluster, and the slab, its mesh or a sheet's cell can be too small. A search of twice the effort from another seed, on 25 random pairs whose surface mostly stays intact, ended over 0.1 eV lower for 8 of 129 structures and as much higher for 1 (by at most 1.2 eV, or 11% of that one's binding against free atoms). It found 6 forms that the first hadn't, and missed 3. With a denser mesh (and a metal one layer thicker) or a wider sheet, the binding per atom of 12 clusters of four against free atoms moved by at most 0.09 eV (2%). Heaped less flat moved by at most 0.11 eV (10% of its mean size), but for one case whose new search missed the lowest heap, by 2.0 eV."], "members": [{"member": "2 atoms", "note": "A reacted structure lies 3.5 eV lower in r²SCAN+rVV10. Its own record lists doubts.", "r²SCAN+rVV10": 1.44, "PBEsol": 1.78, "rev-vdW-DF2": 1.86, "HSE06+D3(BJ)": 1.45}, {"member": "3 atoms", "note": "Its flat form's atoms differ in height by 1.6 Å, so that form isn't a level layer. A reacted structure lies 5.7 eV lower in r²SCAN+rVV10. Its own record lists doubts.", "r²SCAN+rVV10": 2.32, "PBEsol": 2.79, "rev-vdW-DF2": 2.56}, {"member": "4 atoms", "note": "Its flat form's atoms differ in height by 1.5 Å, so that form isn't a level layer. A reacted structure lies 7.1 eV lower in r²SCAN+rVV10. Its own record lists doubts.", "r²SCAN+rVV10": 1.94, "PBEsol": 2.35, "rev-vdW-DF2": 2.01}, {"member": "5 atoms", "note": "Its flat form's atoms differ in height by 1.4 Å, so that form isn't a level layer. A reacted structure lies 8.3 eV lower in r²SCAN+rVV10. Its own record lists doubts.", "r²SCAN+rVV10": 2.59, "PBEsol": 2.71, "rev-vdW-DF2": 2.86}, {"member": "6 atoms", "note": "Its flat form's atoms differ in height by 1.6 Å, so that form isn't a level layer. A reacted structure lies 9.5 eV lower in r²SCAN+rVV10. Its own record lists doubts.", "r²SCAN+rVV10": 3.07, "PBEsol": 3.92, "rev-vdW-DF2": 3.48}], "agreement": {"margin": 0.05, "all methods": {"on_each_member's_sign": {"agree": 5, "disagree": 0}, "on_each_pair's_order": {"agree": 9, "disagree": 1}}, "PBEsol against r²SCAN+rVV10": {"on_each_member's_sign": {"agree": 5, "disagree": 0}, "on_each_pair's_order": {"agree": 9, "disagree": 1}, "mean_difference": 0.438, "mean_absolute_difference_as_percent_of_the_mean_size": 19.3, "mean_absolute_difference_in_changes_between_members_as_percent_of_their_mean_size": 40.7}, "rev-vdW-DF2 against r²SCAN+rVV10": {"on_each_member's_sign": {"agree": 5, "disagree": 0}, "on_each_pair's_order": {"agree": 10, "disagree": 0}, "mean_difference": 0.282, "mean_absolute_difference_as_percent_of_the_mean_size": 12.4, "mean_absolute_difference_in_changes_between_members_as_percent_of_their_mean_size": 22.3}}}, {"quantity": "energy per atom over the bulk metal, in eV", "methods_and_checks": ["Slab DFT in our DFT code, on the lowest flat and heaped clusters that a search with learned potentials and DFT found. Each semilocal method relaxed those, and any hybrid's or VASP's values are single points. A positive binding is a gain. One that breaks or much stretches a bond of the slab counts as reacted, and is used only where no other was found, or where most clusters react. A cluster is heaped if an atom sits on top of others, or stands over 1.2 Å above one and clearly further from the slab, so an upright one counts. Any other is called flat, and can be tilted, puckered or even three-dimensional. Either may be a saddle. This method missed our own marks against measurements. In r²SCAN+rVV10, dimers' binding on metals had a median error of 47% (0.09 eV; always guessing the measured median gives 34%), too strong in 6 of 14, with the right sign in 10 of 11 changes over 0.1 eV. Lone atoms' binding, nearly all on metals, had a median error of 26% (0.53 eV; always guessing the measured median gives 15%), too strong in 21 of 26, with the right sign in 48 of 62 changes over 0.1 eV. Whether the flat cluster of six is the lower gave the observed wetting in 50 of 59 pairs, and wrongly said 'wets' in 9 and 'does not wet' in 0, while guessing that metals alone are wetted gets 50. No nitride, silica or passivated face was among these. The search can miss a form's lowest cluster, and the slab, its mesh or a sheet's cell can be too small. A search of twice the effort from another seed, on 25 random pairs whose surface mostly stays intact, ended over 0.1 eV lower for 8 of 129 structures and as much higher for 1 (by at most 1.2 eV, or 11% of that one's binding against free atoms). It found 6 forms that the first hadn't, and missed 3. With a denser mesh (and a metal one layer thicker) or a wider sheet, the binding per atom of 12 clusters of four against free atoms moved by at most 0.09 eV (2%). Heaped less flat moved by at most 0.11 eV (10% of its mean size), but for one case whose new search missed the lowest heap, by 2.0 eV."], "members": [{"member": "2 atoms", "note": "A reacted structure lies 3.5 eV lower in r²SCAN+rVV10. Its own record lists doubts.", "r²SCAN+rVV10": 3.64, "PBEsol": 3.71, "rev-vdW-DF2": 3.51}, {"member": "3 atoms", "note": "Its flat form's atoms differ in height by 1.6 Å, so that form isn't a level layer. A reacted structure lies 5.7 eV lower in r²SCAN+rVV10. Its own record lists doubts.", "r²SCAN+rVV10": 3.11, "PBEsol": 3.08, "rev-vdW-DF2": 2.96}, {"member": "4 atoms", "note": "Its flat form's atoms differ in height by 1.5 Å, so that form isn't a level layer. A reacted structure lies 7.1 eV lower in r²SCAN+rVV10. Its own record lists doubts.", "r²SCAN+rVV10": 2.93, "PBEsol": 2.88, "rev-vdW-DF2": 2.83}, {"member": "5 atoms", "note": "Its flat form's atoms differ in height by 1.4 Å, so that form isn't a level layer. A reacted structure lies 8.3 eV lower in r²SCAN+rVV10. Its own record lists doubts.", "r²SCAN+rVV10": 2.7, "PBEsol": 2.68, "rev-vdW-DF2": 2.58}, {"member": "6 atoms", "note": "Its flat form's atoms differ in height by 1.6 Å, so that form isn't a level layer. A reacted structure lies 9.5 eV lower in r²SCAN+rVV10. Its own record lists doubts.", "r²SCAN+rVV10": 2.47, "PBEsol": 2.35, "rev-vdW-DF2": 2.31}], "agreement": {"margin": 0.04, "all methods": {"on_each_member's_sign": {"agree": 5, "disagree": 0}, "on_each_pair's_order": {"agree": 10, "disagree": 0}}, "PBEsol against r²SCAN+rVV10": {"on_each_member's_sign": {"agree": 5, "disagree": 0}, "on_each_pair's_order": {"agree": 10, "disagree": 0}, "mean_difference": -0.03, "mean_absolute_difference_as_percent_of_the_mean_size": 2.0, "mean_absolute_difference_in_changes_between_members_as_percent_of_their_mean_size": 14.9}, "rev-vdW-DF2 against r²SCAN+rVV10": {"on_each_member's_sign": {"agree": 5, "disagree": 0}, "on_each_pair's_order": {"agree": 10, "disagree": 0}, "mean_difference": -0.132, "mean_absolute_difference_as_percent_of_the_mean_size": 4.4, "mean_absolute_difference_in_changes_between_members_as_percent_of_their_mean_size": 5.5}}}]}